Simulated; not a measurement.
{"series": "Thermal ALD from Ru(acac)3 and Si2H6", "what_changes": "the film or its face", "about": "These values are gathered from the members' own records, and the series may have further members that aren't given here. A pair of members is compared in the methods that have both. The methods disagree on it if two put it in opposite orders, each by more than any stated margin, and it's otherwise too close to tell if one is within that margin. Signs are counted likewise. A percentage is null where the mean size is within the margin. Agreement between methods doesn't show that they're right.", "quantities": [{"quantity": "the lowest temperature at which one dose of the precursor by itself leaves a C atom a nm² in broken ligands, in K", "methods_and_checks": ["Our own mean-field simulations of thermal ALD on one face of the film, every 25 °C from 50 to 650 °C, with rate constants from plane-wave DFT: rev-vdW-DF2's structures and vibrations, and each functional's single points. Doses are 10 Pa of the precursor for 2 s and 100 Pa of each co-reactant for 10 s. optB88-vdW is close kin to rev-vdW-DF2, and RPBE has no dispersion, which can give a molecule a false barrier to landing. The model has only the film's own surface and buries free carbon only where a quantity says so, so it can miss the decomposition that ends a real window. It assumes that by-products never return, so that an uphill cycle can run, that a dose of Si or B limits itself, and that just one layer of a compound film can react in a cycle, and mixes freely. It also assumes that H and a co-reactant's own species don't crowd the precursor's, though in DFT's layers they do. Many windows rest on that, so a note gives rev-vdW-DF2's value with shared crowding where it differs. Each cycle has its own list of steps, whose choice can change a carbon-bearing precursor's growth hundreds of times, and decide whether there is any. A full layer can jam, since a step's products need their whole size in it, which can give a false lack of growth. Growth can be very sensitive to those sizes: making one residue 7% smaller cut one cycle's a hundredfold, and giving fragments that differ only in H their own sizes, in place of one, moved some onsets by over 200 K, in several functionals alike. Growth counts as the film's where it's near its composition, the precursor doesn't go on depositing with its residues, and no one foreign solid stays favoured, with over one atom a nm² of its foreign elements on the face, through all the doses (in unlimited growth, the precursor's) of the last cycle, or of most of the last ones where they swing. One usually is after some dose, so a real film may be impure. Growth doesn't count as self-limited where a longer dose of the precursor, or of a co-reactant with Al or Zn, was found to raise the deposit steeply, to several layers. All four functionals put every checked deposition from a halide, a carbonyl or RuO4 too far uphill, by about half of its enthalpy's mean size, so a lack of growth, or etching, may be false even where they agree. This model missed our pass mark against published processes (70% of each outcome right, and temperatures within 50 K, better than guessing their median and 75% in order). So did an earlier version, whose cases guided its changes. It ran at its own doses, on flat faces, and is fitted to no case, but wasn't built blind to any. Growth counted, self-limited or not, at any temperature that the paper tried, unless one foreign solid stayed favoured. The figures are rev-vdW-DF2's. Its new cases are too few for a pass. Of 6 processes that grew the metal, it grew it in 3, but all of those are just old cases with one more dose. In 6 that grew an oxide or a nitride, it grew no metal, but nothing else either. For 7 precursors, its temperatures of decomposition were a mean 219 K from the published ones (42% of the absolute temperature; +162 K with its sign), or 120 K (23%; +40 K) if their carbon can become graphite, against 85 K for guessing their median. Many of the published ones are only upper bounds, and one is disputed. On the old cases, which are no test of the changes, it grew the metal in 19 of the 24 that did (RPBE in 4, and rev-vdW-DF2 in 2 if every adsorbate crowds every other), and wrongly in 3 of the 11 that didn't. It was off by 78 K (16%; +58 K) in 18 lowest reported temperatures of growth, against 47 K for guessing, and by 267 K (50%; +255 K) in 8 of decomposition, or 126 K (24%; +37 K) with graphite, against 86 K. Temperatures outside 50 to 650 °C count as those ends, and without graphite 9 of the 15 precursors didn't decompose below 650 °C. Most of the processes that grew the metal burn the ligands of Ru, Rh or Ir, and none confirms the model's growth from a chloride, or of a silicide or an aluminide. The model also missed our pass mark on published processes for Co, Cu, Ni, Pt, W and four nitrides, with no silicide or aluminide among them. They were listed beforehand, but the model was then changed after runs on closely related cycles, and a few weren't calculated. In rev-vdW-DF2 it grew the metal in 13 of 15 that did (7 if every adsorbate crowds every other, and 4 in RPBE), though two of those were only a Cu precursor's own decomposition. The count stayed at 13 until more of nitrogen's steps were added, which made it 14, but that came after these results had been seen, so the gain is no test. It grew the metal in just 2 of 12 more that had been set aside as poorer tests. It grew a conducting nitride in 2 of 10 that did, and only from 450 °C. Of 28 that gave an oxide, another nitride or nothing, it wrongly grew the conductor in 11 (4 with that crowding), and nothing in 14. With O₂ or O₃ as the only co-reactant, all 12 processes of Co, Cu, Ni and W really gave oxides, but it gave the metal in 7. It was off by a mean 122 K (23% of the absolute temperature; +89 K with its sign) in 11 lowest reported temperatures of growth, most of all on the nitrides, against 79 K for guessing their median. In 11 temperatures of decomposition, many only bounds and none on Cu or Ni, it was off by 264 K (51%; +264 K), or 135 K (26%; +84 K) with graphite, against 66 K. Those figures count as 650 °C the 2 that didn't grow below that, and the 7 that didn't decompose (1 with graphite)."], "members": [{"member": "CsCl-type RuSi(110)", "note": "None up to 923 K in RPBE. Perhaps lower in rev-vdW-DF2, r²SCAN+rVV10 and optB88-vdW. The precursor's carbon has no sink in the model's main runs, so any that stays shuts the face, and limits the growth by assumption. A lack of deposition by the precursor alone, or a window's upper end, is therefore no sign that it's stable. In the other limit, if its carbon can also become graphite with no barrier, which may be too easy, the precursor alone still stops up to 650 °C in rev-vdW-DF2. Other residues, or fragments that don't reach bare C, can still shut the face, so that is no sign of stability either. Near or below the simulated amounts of O*, DFT's layers rebuild the face or react, so their saturation is unsure, and a real face may go on reacting.", "rev-vdW-DF2": 323.0, "r²SCAN+rVV10": 323.0, "optB88-vdW": 323.0}, {"member": "Ru(0001)", "note": "None up to 923 K in RPBE. Perhaps lower in rev-vdW-DF2, r²SCAN+rVV10 and optB88-vdW. The precursor's carbon has no sink in the model's main runs, so any that stays shuts the face, and limits the growth by assumption. A lack of deposition by the precursor alone, or a window's upper end, is therefore no sign that it's stable. In the other limit, if its carbon can also become graphite with no barrier, which may be too easy, the precursor alone first goes on depositing at 175 °C in rev-vdW-DF2. Only bare C atoms and chains become graphite, so any other fragments can jam the face, and delay that by over 100 K.", "rev-vdW-DF2": 323.0, "r²SCAN+rVV10": 323.0, "optB88-vdW": 323.0}, {"member": "Ru(10-11)", "note": "Perhaps lower in rev-vdW-DF2, r²SCAN+rVV10, optB88-vdW and RPBE. As the precursor lands, a ligand already lets go of much of its hold on the metal, so its binding includes that, and its first barriers aren't those of the whole molecule. Whether a search finds such a form is partly chance, and can make similar precursors' binding differ by over 2 eV. The precursor's carbon has no sink in the model's main runs, so any that stays shuts the face, and limits the growth by assumption. A lack of deposition by the precursor alone, or a window's upper end, is therefore no sign that it's stable. In the other limit, if its carbon can also become graphite with no barrier, which may be too easy, the precursor alone first goes on depositing at 175 °C in rev-vdW-DF2. Only bare C atoms and chains become graphite, so any other fragments can jam the face, and delay that by over 100 K.", "rev-vdW-DF2": 323.0, "r²SCAN+rVV10": 323.0, "optB88-vdW": 323.0, "RPBE": 323.0}, {"member": "Ru(10-15)", "note": "Perhaps lower in rev-vdW-DF2, r²SCAN+rVV10, optB88-vdW and RPBE. In the model all sites are alike, and each fragment and top has the best place that was found, so on this face every site can act as the step's edge, and the terraces have no paths of their own. As the precursor lands, a ligand already lets go of much of its hold on the metal, so its binding includes that, and its first barriers aren't those of the whole molecule. Whether a search finds such a form is partly chance, and can make similar precursors' binding differ by over 2 eV. The precursor's carbon has no sink in the model's main runs, so any that stays shuts the face, and limits the growth by assumption. A lack of deposition by the precursor alone, or a window's upper end, is therefore no sign that it's stable. In the other limit, if its carbon can also become graphite with no barrier, which may be too easy, the precursor alone first goes on depositing at 250 °C in rev-vdW-DF2. Only bare C atoms and chains become graphite, so any other fragments can jam the face, and delay that by over 100 K.", "rev-vdW-DF2": 323.0, "r²SCAN+rVV10": 323.0, "optB88-vdW": 323.0, "RPBE": 323.0}], "agreement": {"margin": 25.0, "all methods but RPBE": {"on_each_member's_sign": {"agree": 4, "disagree": 0}, "on_each_pair's_order": {"agree": 0, "disagree": 0, "too_close_to_tell": 6}}, "all methods": {"on_each_member's_sign": {"agree": 4, "disagree": 0}, "on_each_pair's_order": {"agree": 0, "disagree": 0, "too_close_to_tell": 6}}, "r²SCAN+rVV10 against rev-vdW-DF2": {"on_each_member's_sign": {"agree": 4, "disagree": 0}, "on_each_pair's_order": {"agree": 0, "disagree": 0, "too_close_to_tell": 6}, "mean_difference": 0.0, "mean_absolute_difference_as_percent_of_the_mean_size": 0.0, "mean_absolute_difference_in_changes_between_members_as_percent_of_their_mean_size": null}, "optB88-vdW against rev-vdW-DF2": {"on_each_member's_sign": {"agree": 4, "disagree": 0}, "on_each_pair's_order": {"agree": 0, "disagree": 0, "too_close_to_tell": 6}, "mean_difference": 0.0, "mean_absolute_difference_as_percent_of_the_mean_size": 0.0, "mean_absolute_difference_in_changes_between_members_as_percent_of_their_mean_size": null}, "RPBE against rev-vdW-DF2": {"on_each_member's_sign": {"agree": 2, "disagree": 0}, "on_each_pair's_order": {"agree": 0, "disagree": 0, "too_close_to_tell": 1}, "mean_difference": 0.0, "mean_absolute_difference_as_percent_of_the_mean_size": 0.0, "mean_absolute_difference_in_changes_between_members_as_percent_of_their_mean_size": null}}}, {"quantity": "the lowest temperature at which the precursor by itself goes on depositing if its carbon can also become graphite with no barrier, in K", "methods_and_checks": ["Our own mean-field simulations of thermal ALD on one face of the film, every 25 °C from 50 to 650 °C, with rate constants from plane-wave DFT: rev-vdW-DF2's structures and vibrations, and each functional's single points. Doses are 10 Pa of the precursor for 2 s and 100 Pa of each co-reactant for 10 s. optB88-vdW is close kin to rev-vdW-DF2, and RPBE has no dispersion, which can give a molecule a false barrier to landing. The model has only the film's own surface and buries free carbon only where a quantity says so, so it can miss the decomposition that ends a real window. It assumes that by-products never return, so that an uphill cycle can run, that a dose of Si or B limits itself, and that just one layer of a compound film can react in a cycle, and mixes freely. It also assumes that H and a co-reactant's own species don't crowd the precursor's, though in DFT's layers they do. Many windows rest on that, so a note gives rev-vdW-DF2's value with shared crowding where it differs. Each cycle has its own list of steps, whose choice can change a carbon-bearing precursor's growth hundreds of times, and decide whether there is any. A full layer can jam, since a step's products need their whole size in it, which can give a false lack of growth. Growth can be very sensitive to those sizes: making one residue 7% smaller cut one cycle's a hundredfold, and giving fragments that differ only in H their own sizes, in place of one, moved some onsets by over 200 K, in several functionals alike. Growth counts as the film's where it's near its composition, the precursor doesn't go on depositing with its residues, and no one foreign solid stays favoured, with over one atom a nm² of its foreign elements on the face, through all the doses (in unlimited growth, the precursor's) of the last cycle, or of most of the last ones where they swing. One usually is after some dose, so a real film may be impure. Growth doesn't count as self-limited where a longer dose of the precursor, or of a co-reactant with Al or Zn, was found to raise the deposit steeply, to several layers. All four functionals put every checked deposition from a halide, a carbonyl or RuO4 too far uphill, by about half of its enthalpy's mean size, so a lack of growth, or etching, may be false even where they agree. This model missed our pass mark against published processes (70% of each outcome right, and temperatures within 50 K, better than guessing their median and 75% in order). So did an earlier version, whose cases guided its changes. It ran at its own doses, on flat faces, and is fitted to no case, but wasn't built blind to any. Growth counted, self-limited or not, at any temperature that the paper tried, unless one foreign solid stayed favoured. The figures are rev-vdW-DF2's. Its new cases are too few for a pass. Of 6 processes that grew the metal, it grew it in 3, but all of those are just old cases with one more dose. In 6 that grew an oxide or a nitride, it grew no metal, but nothing else either. For 7 precursors, its temperatures of decomposition were a mean 219 K from the published ones (42% of the absolute temperature; +162 K with its sign), or 120 K (23%; +40 K) if their carbon can become graphite, against 85 K for guessing their median. Many of the published ones are only upper bounds, and one is disputed. On the old cases, which are no test of the changes, it grew the metal in 19 of the 24 that did (RPBE in 4, and rev-vdW-DF2 in 2 if every adsorbate crowds every other), and wrongly in 3 of the 11 that didn't. It was off by 78 K (16%; +58 K) in 18 lowest reported temperatures of growth, against 47 K for guessing, and by 267 K (50%; +255 K) in 8 of decomposition, or 126 K (24%; +37 K) with graphite, against 86 K. Temperatures outside 50 to 650 °C count as those ends, and without graphite 9 of the 15 precursors didn't decompose below 650 °C. Most of the processes that grew the metal burn the ligands of Ru, Rh or Ir, and none confirms the model's growth from a chloride, or of a silicide or an aluminide. The model also missed our pass mark on published processes for Co, Cu, Ni, Pt, W and four nitrides, with no silicide or aluminide among them. They were listed beforehand, but the model was then changed after runs on closely related cycles, and a few weren't calculated. In rev-vdW-DF2 it grew the metal in 13 of 15 that did (7 if every adsorbate crowds every other, and 4 in RPBE), though two of those were only a Cu precursor's own decomposition. The count stayed at 13 until more of nitrogen's steps were added, which made it 14, but that came after these results had been seen, so the gain is no test. It grew the metal in just 2 of 12 more that had been set aside as poorer tests. It grew a conducting nitride in 2 of 10 that did, and only from 450 °C. Of 28 that gave an oxide, another nitride or nothing, it wrongly grew the conductor in 11 (4 with that crowding), and nothing in 14. With O₂ or O₃ as the only co-reactant, all 12 processes of Co, Cu, Ni and W really gave oxides, but it gave the metal in 7. It was off by a mean 122 K (23% of the absolute temperature; +89 K with its sign) in 11 lowest reported temperatures of growth, most of all on the nitrides, against 79 K for guessing their median. In 11 temperatures of decomposition, many only bounds and none on Cu or Ni, it was off by 264 K (51%; +264 K), or 135 K (26%; +84 K) with graphite, against 66 K. Those figures count as 650 °C the 2 that didn't grow below that, and the 7 that didn't decompose (1 with graphite)."], "members": [{"member": "CsCl-type RuSi(110)", "note": "No temperature can be given in rev-vdW-DF2, r²SCAN+rVV10, optB88-vdW and RPBE. The precursor's carbon has no sink in the model's main runs, so any that stays shuts the face, and limits the growth by assumption. A lack of deposition by the precursor alone, or a window's upper end, is therefore no sign that it's stable. In the other limit, if its carbon can also become graphite with no barrier, which may be too easy, the precursor alone still stops up to 650 °C in rev-vdW-DF2. Other residues, or fragments that don't reach bare C, can still shut the face, so that is no sign of stability either. Near or below the simulated amounts of O*, DFT's layers rebuild the face or react, so their saturation is unsure, and a real face may go on reacting."}, {"member": "Ru(0001)", "note": "No temperature can be given in RPBE. The precursor's carbon has no sink in the model's main runs, so any that stays shuts the face, and limits the growth by assumption. A lack of deposition by the precursor alone, or a window's upper end, is therefore no sign that it's stable. In the other limit, if its carbon can also become graphite with no barrier, which may be too easy, the precursor alone first goes on depositing at 175 °C in rev-vdW-DF2. Only bare C atoms and chains become graphite, so any other fragments can jam the face, and delay that by over 100 K.", "rev-vdW-DF2": 448.0, "r²SCAN+rVV10": 498.0, "optB88-vdW": 448.0}, {"member": "Ru(10-11)", "note": "No temperature can be given in RPBE. As the precursor lands, a ligand already lets go of much of its hold on the metal, so its binding includes that, and its first barriers aren't those of the whole molecule. Whether a search finds such a form is partly chance, and can make similar precursors' binding differ by over 2 eV. The precursor's carbon has no sink in the model's main runs, so any that stays shuts the face, and limits the growth by assumption. A lack of deposition by the precursor alone, or a window's upper end, is therefore no sign that it's stable. In the other limit, if its carbon can also become graphite with no barrier, which may be too easy, the precursor alone first goes on depositing at 175 °C in rev-vdW-DF2. Only bare C atoms and chains become graphite, so any other fragments can jam the face, and delay that by over 100 K.", "rev-vdW-DF2": 448.0, "r²SCAN+rVV10": 473.0, "optB88-vdW": 448.0}, {"member": "Ru(10-15)", "note": "No temperature can be given in RPBE. With shared crowding, 548 K. In the model all sites are alike, and each fragment and top has the best place that was found, so on this face every site can act as the step's edge, and the terraces have no paths of their own. As the precursor lands, a ligand already lets go of much of its hold on the metal, so its binding includes that, and its first barriers aren't those of the whole molecule. Whether a search finds such a form is partly chance, and can make similar precursors' binding differ by over 2 eV. The precursor's carbon has no sink in the model's main runs, so any that stays shuts the face, and limits the growth by assumption. A lack of deposition by the precursor alone, or a window's upper end, is therefore no sign that it's stable. In the other limit, if its carbon can also become graphite with no barrier, which may be too easy, the precursor alone first goes on depositing at 250 °C in rev-vdW-DF2. Only bare C atoms and chains become graphite, so any other fragments can jam the face, and delay that by over 100 K.", "rev-vdW-DF2": 523.0, "r²SCAN+rVV10": 548.0, "optB88-vdW": 523.0}], "agreement": {"margin": 25.0, "all methods": {"on_each_member's_sign": {"agree": 3, "disagree": 0}, "on_each_pair's_order": {"agree": 2, "disagree": 0, "too_close_to_tell": 1}}, "r²SCAN+rVV10 against rev-vdW-DF2": {"on_each_member's_sign": {"agree": 3, "disagree": 0}, "on_each_pair's_order": {"agree": 2, "disagree": 0, "too_close_to_tell": 1}, "mean_difference": 33.3, "mean_absolute_difference_as_percent_of_the_mean_size": 7.0, "mean_absolute_difference_in_changes_between_members_as_percent_of_their_mean_size": 33.3}, "optB88-vdW against rev-vdW-DF2": {"on_each_member's_sign": {"agree": 3, "disagree": 0}, "on_each_pair's_order": {"agree": 2, "disagree": 0, "too_close_to_tell": 1}, "mean_difference": 0.0, "mean_absolute_difference_as_percent_of_the_mean_size": 0.0, "mean_absolute_difference_in_changes_between_members_as_percent_of_their_mean_size": 0.0}}}, {"quantity": "the width of the film's window of self-limited growth up to 400 °C, in K (25 for each temperature in it)", "methods_and_checks": ["Our own mean-field simulations of thermal ALD on one face of the film, every 25 °C from 50 to 650 °C, with rate constants from plane-wave DFT: rev-vdW-DF2's structures and vibrations, and each functional's single points. Doses are 10 Pa of the precursor for 2 s and 100 Pa of each co-reactant for 10 s. optB88-vdW is close kin to rev-vdW-DF2, and RPBE has no dispersion, which can give a molecule a false barrier to landing. The model has only the film's own surface and buries free carbon only where a quantity says so, so it can miss the decomposition that ends a real window. It assumes that by-products never return, so that an uphill cycle can run, that a dose of Si or B limits itself, and that just one layer of a compound film can react in a cycle, and mixes freely. It also assumes that H and a co-reactant's own species don't crowd the precursor's, though in DFT's layers they do. Many windows rest on that, so a note gives rev-vdW-DF2's value with shared crowding where it differs. Each cycle has its own list of steps, whose choice can change a carbon-bearing precursor's growth hundreds of times, and decide whether there is any. A full layer can jam, since a step's products need their whole size in it, which can give a false lack of growth. Growth can be very sensitive to those sizes: making one residue 7% smaller cut one cycle's a hundredfold, and giving fragments that differ only in H their own sizes, in place of one, moved some onsets by over 200 K, in several functionals alike. Growth counts as the film's where it's near its composition, the precursor doesn't go on depositing with its residues, and no one foreign solid stays favoured, with over one atom a nm² of its foreign elements on the face, through all the doses (in unlimited growth, the precursor's) of the last cycle, or of most of the last ones where they swing. One usually is after some dose, so a real film may be impure. Growth doesn't count as self-limited where a longer dose of the precursor, or of a co-reactant with Al or Zn, was found to raise the deposit steeply, to several layers. All four functionals put every checked deposition from a halide, a carbonyl or RuO4 too far uphill, by about half of its enthalpy's mean size, so a lack of growth, or etching, may be false even where they agree. This model missed our pass mark against published processes (70% of each outcome right, and temperatures within 50 K, better than guessing their median and 75% in order). So did an earlier version, whose cases guided its changes. It ran at its own doses, on flat faces, and is fitted to no case, but wasn't built blind to any. Growth counted, self-limited or not, at any temperature that the paper tried, unless one foreign solid stayed favoured. The figures are rev-vdW-DF2's. Its new cases are too few for a pass. Of 6 processes that grew the metal, it grew it in 3, but all of those are just old cases with one more dose. In 6 that grew an oxide or a nitride, it grew no metal, but nothing else either. For 7 precursors, its temperatures of decomposition were a mean 219 K from the published ones (42% of the absolute temperature; +162 K with its sign), or 120 K (23%; +40 K) if their carbon can become graphite, against 85 K for guessing their median. Many of the published ones are only upper bounds, and one is disputed. On the old cases, which are no test of the changes, it grew the metal in 19 of the 24 that did (RPBE in 4, and rev-vdW-DF2 in 2 if every adsorbate crowds every other), and wrongly in 3 of the 11 that didn't. It was off by 78 K (16%; +58 K) in 18 lowest reported temperatures of growth, against 47 K for guessing, and by 267 K (50%; +255 K) in 8 of decomposition, or 126 K (24%; +37 K) with graphite, against 86 K. Temperatures outside 50 to 650 °C count as those ends, and without graphite 9 of the 15 precursors didn't decompose below 650 °C. Most of the processes that grew the metal burn the ligands of Ru, Rh or Ir, and none confirms the model's growth from a chloride, or of a silicide or an aluminide. The model also missed our pass mark on published processes for Co, Cu, Ni, Pt, W and four nitrides, with no silicide or aluminide among them. They were listed beforehand, but the model was then changed after runs on closely related cycles, and a few weren't calculated. In rev-vdW-DF2 it grew the metal in 13 of 15 that did (7 if every adsorbate crowds every other, and 4 in RPBE), though two of those were only a Cu precursor's own decomposition. The count stayed at 13 until more of nitrogen's steps were added, which made it 14, but that came after these results had been seen, so the gain is no test. It grew the metal in just 2 of 12 more that had been set aside as poorer tests. It grew a conducting nitride in 2 of 10 that did, and only from 450 °C. Of 28 that gave an oxide, another nitride or nothing, it wrongly grew the conductor in 11 (4 with that crowding), and nothing in 14. With O₂ or O₃ as the only co-reactant, all 12 processes of Co, Cu, Ni and W really gave oxides, but it gave the metal in 7. It was off by a mean 122 K (23% of the absolute temperature; +89 K with its sign) in 11 lowest reported temperatures of growth, most of all on the nitrides, against 79 K for guessing their median. In 11 temperatures of decomposition, many only bounds and none on Cu or Ni, it was off by 264 K (51%; +264 K), or 135 K (26%; +84 K) with graphite, against 66 K. Those figures count as 650 °C the 2 that didn't grow below that, and the 7 that didn't decompose (1 with graphite)."], "members": [{"member": "CsCl-type RuSi(110)", "note": "The precursor's carbon has no sink in the model's main runs, so any that stays shuts the face, and limits the growth by assumption. A lack of deposition by the precursor alone, or a window's upper end, is therefore no sign that it's stable. In the other limit, if its carbon can also become graphite with no barrier, which may be too easy, the precursor alone still stops up to 650 °C in rev-vdW-DF2. Other residues, or fragments that don't reach bare C, can still shut the face, so that is no sign of stability either. Near or below the simulated amounts of O*, DFT's layers rebuild the face or react, so their saturation is unsure, and a real face may go on reacting.", "rev-vdW-DF2": 0.0, "r²SCAN+rVV10": 0.0, "optB88-vdW": 0.0, "RPBE": 0.0}, {"member": "Ru(0001)", "note": "The precursor's carbon has no sink in the model's main runs, so any that stays shuts the face, and limits the growth by assumption. A lack of deposition by the precursor alone, or a window's upper end, is therefore no sign that it's stable. In the other limit, if its carbon can also become graphite with no barrier, which may be too easy, the precursor alone first goes on depositing at 175 °C in rev-vdW-DF2. Only bare C atoms and chains become graphite, so any other fragments can jam the face, and delay that by over 100 K.", "rev-vdW-DF2": 0.0, "r²SCAN+rVV10": 0.0, "optB88-vdW": 0.0, "RPBE": 0.0}, {"member": "Ru(10-11)", "note": "As the precursor lands, a ligand already lets go of much of its hold on the metal, so its binding includes that, and its first barriers aren't those of the whole molecule. Whether a search finds such a form is partly chance, and can make similar precursors' binding differ by over 2 eV. The precursor's carbon has no sink in the model's main runs, so any that stays shuts the face, and limits the growth by assumption. A lack of deposition by the precursor alone, or a window's upper end, is therefore no sign that it's stable. In the other limit, if its carbon can also become graphite with no barrier, which may be too easy, the precursor alone first goes on depositing at 175 °C in rev-vdW-DF2. Only bare C atoms and chains become graphite, so any other fragments can jam the face, and delay that by over 100 K.", "rev-vdW-DF2": 0.0, "r²SCAN+rVV10": 0.0, "optB88-vdW": 0.0, "RPBE": 0.0}, {"member": "Ru(10-15)", "note": "In the model all sites are alike, and each fragment and top has the best place that was found, so on this face every site can act as the step's edge, and the terraces have no paths of their own. As the precursor lands, a ligand already lets go of much of its hold on the metal, so its binding includes that, and its first barriers aren't those of the whole molecule. Whether a search finds such a form is partly chance, and can make similar precursors' binding differ by over 2 eV. The precursor's carbon has no sink in the model's main runs, so any that stays shuts the face, and limits the growth by assumption. A lack of deposition by the precursor alone, or a window's upper end, is therefore no sign that it's stable. In the other limit, if its carbon can also become graphite with no barrier, which may be too easy, the precursor alone first goes on depositing at 250 °C in rev-vdW-DF2. Only bare C atoms and chains become graphite, so any other fragments can jam the face, and delay that by over 100 K. Near or below the simulated amounts of Si*, DFT's layers rebuild the face or react, so their saturation is unsure, and a real face may go on reacting.", "rev-vdW-DF2": 0.0, "r²SCAN+rVV10": 0.0, "optB88-vdW": 0.0, "RPBE": 0.0}], "agreement": {"margin": 25.0, "all methods but RPBE": {"on_each_member's_sign": {"agree": 0, "disagree": 0, "too_close_to_tell": 4}, "on_each_pair's_order": {"agree": 0, "disagree": 0, "too_close_to_tell": 6}}, "all methods": {"on_each_member's_sign": {"agree": 0, "disagree": 0, "too_close_to_tell": 4}, "on_each_pair's_order": {"agree": 0, "disagree": 0, "too_close_to_tell": 6}}, "r²SCAN+rVV10 against rev-vdW-DF2": {"on_each_member's_sign": {"agree": 0, "disagree": 0, "too_close_to_tell": 4}, "on_each_pair's_order": {"agree": 0, "disagree": 0, "too_close_to_tell": 6}, "mean_difference": 0.0, "mean_absolute_difference_as_percent_of_the_mean_size": null, "mean_absolute_difference_in_changes_between_members_as_percent_of_their_mean_size": null}, "optB88-vdW against rev-vdW-DF2": {"on_each_member's_sign": {"agree": 0, "disagree": 0, "too_close_to_tell": 4}, "on_each_pair's_order": {"agree": 0, "disagree": 0, "too_close_to_tell": 6}, "mean_difference": 0.0, "mean_absolute_difference_as_percent_of_the_mean_size": null, "mean_absolute_difference_in_changes_between_members_as_percent_of_their_mean_size": null}, "RPBE against rev-vdW-DF2": {"on_each_member's_sign": {"agree": 0, "disagree": 0, "too_close_to_tell": 4}, "on_each_pair's_order": {"agree": 0, "disagree": 0, "too_close_to_tell": 6}, "mean_difference": 0.0, "mean_absolute_difference_as_percent_of_the_mean_size": null, "mean_absolute_difference_in_changes_between_members_as_percent_of_their_mean_size": null}}}]}